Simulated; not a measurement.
{"material": "Fd-3m Ge(110) on F-43m GaN(110)", "family": "junctions of semiconductors and insulators", "design": {"substrate": "GaN F-43m", "film": "Ge", "fit": 1}, "method": "One abrupt interface between two stoichiometric slabs in vacuum, at 0 K, with the film strained to the substrate. Indices are on the axes of each space group's standard setting. Each crystal was relaxed beforehand in r²SCAN+rVV10 in VASP. The learned potential PET-MAD ranked its faces and endings, and with D3 chose the arrangement, and but for magnetic metals and some other magnets set the film's thinning and inner displacements and each slab's far face, which DFT holds as they are. r²SCAN+rVV10 in our DFT code (PAW, 480 eV, dipole correction) relaxed up to 6 Å on each side of the interface, and the same atoms of each slab alone, for up to three pairs of endings. The values are those of the pair with the highest work of separation less the cost of its two cuts, which is the potential's less what the bare slabs gain in DFT. Band edges are those of the unstrained bulk crystals in HSE06, plus any spin–orbit shift from r²SCAN in VASP, lined up by the atoms' potentials in each slab's middle, and followed to the interface along any field there.", "check_against_measurements": {"summary": "The valence offsets were compared with published measurements on 103 pairs, whatever face was measured, and the conduction offsets on 40, many of them derived from measured gaps. They were 0.91 and 0.93 eV off (root mean square). Half of the valence offsets were within 0.38 eV, but 19 missed by over 1 eV, and the worst by 3.9 eV. Sorted afterwards, those with a face that is said to be made neutral by a partly filled plane, or with a warning of a field, did no better than predicting no change, and those with a gap of over 6 eV were about 1.2 eV off. The work and the dipole are unchecked. About a fifth of the library was added after this comparison: most of its magnets, ordered alloys and semimetals, every crystal of over 24 atoms, and those with Pr, Nd or a noble gas.", "properties": {"valence offset": {"bar": "missed, with a mean error in a change of 0.92 eV, against a bar of 0.35 and 1.76 for predicting no change", "least_change_taken_as_resolved": "0.95 eV"}, "conduction offset": {"bar": "missed, with a mean error in a change of 0.70 eV, against a bar of 0.35 and 1.42 for predicting no change", "least_change_taken_as_resolved": "0.95 eV"}}}, "known_limit": "Our DFT code often warns that a k-mesh, which is shifted off Γ, lacks the crystal's symmetry. For 107 bulk crystals with that warning, the HSE06 gaps were within 0.1 eV of VASP's. Its effect on the slabs is untested.", "warnings": ["Nothing tests how far the two crystals would react in time, or whether this interface could be grown. Other faces, endings or oxygen contents can give very different values."], "caution": "Some of these results are doubtful; see the notes after them.", "substrate": {"formula": "GaN", "space_group": "F-43m", "lattice_lengths_A": [4.497, 4.497, 4.497], "face": "(110)", "cells_in_the_ending": 1, "outer_planes_before_relaxing": "GaN, GaN at 1.6 Å", "on_the_relaxed_bare_face": "each element's outermost atom lies at a depth of 0.0 Å for N and 0.2 Å for Ga", "hse06_gap_eV": 3.0, "r2scan_rvv10_gap_without_spin_orbit_coupling_eV": 2.14, "spin_orbit_coupling_included": true, "bare_ionisation_energy_eV": 6.66, "bare_electron_affinity_eV": 3.66}, "film": {"formula": "Ge", "space_group": "Fd-3m", "lattice_lengths_A": [5.658, 5.658, 5.658], "face": "(110)", "cells_in_the_ending": 1, "outer_planes_before_relaxing": "Ge₂, Ge₂ at 2.0 Å", "note": "The lattice lengths are the unstrained crystal's, and the bare levels the strained film's.", "hse06_gap_eV": 0.67, "r2scan_rvv10_gap_without_spin_orbit_coupling_eV": 0.44, "spin_orbit_coupling_included": true, "bare_ionisation_energy_eV": 4.74, "bare_electron_affinity_eV": 4.07}, "fit": "2 cells of Ge(110) on 3 of GaN(110), with [001] along [1-1-2], in 42.9 Å² and 120 atoms; the film is strained by −2.7% and −2.7% in the plane and +2.1% along its normal", "values": {"valence_offset_eV": 2.39, "conduction_offset_eV": 0.06, "work_of_separation_J_per_m2": 1.85, "shortest_distance_across_A": 1.94, "interface_dipole_eV": 0.46, "alignment": "between types I and II, as the two conduction edges are nearly level"}, "standard_errors": {}, "definitions": {"valence_offset_eV": "The film's valence edge less the substrate's.", "conduction_offset_eV": "The film's conduction edge less the substrate's.", "work_of_separation_J_per_m2": "The energy to part the interface into two relaxed slabs, with the film still strained.", "shortest_distance_across_A": "The shortest distance between an atom of the substrate and one of the film.", "interface_dipole_eV": "How far joining raises the film's levels against the substrate's, from where a common vacuum level puts them."}, "search": ["the learned potential PET-MAD, with D3's dispersion, relaxed 32 placings, and has a work of separation of 1.87 J/m² for this one", "GaN ends, before relaxing and in one cell of its face, in GaN, GaN at 1.6 Å", "Ge ends, before relaxing and in one cell of its face, in Ge₂, Ge₂ at 2.0 Å", "the far face of Ge, away from the interface, is capped with hydrogen, which the count of atoms includes"], "other_endings": [], "bonding": "shortest distance across 1.94 Å (Ge–N, the film's atom first); contacts within 1.17 times their covalent radii and 0.7 Å of both atoms' shortest: Ge–N 7.0 per nm² at 1.94–2.03 Å, Ge–Ga 7.0 per nm² at 2.35–2.64 Å", "structure": {"cell_A": [[3.18, 4.497, 0.0], [-6.359, 4.497, 0.0], [0.0, 0.0, 56.0]], "symbols": "Ga N Ga N Ga N Ga N Ga N Ga N Ga N Ga N Ga N Ga N Ga N Ga N Ga N Ga N Ga N Ga N Ga N Ga N Ga N Ga N Ga N Ga N Ga N Ga N Ga N Ga N Ga N Ga N Ga N Ga N Ga N Ga N Ga N Ga N Ga N Ga N Ge Ge Ge Ge Ge Ge Ge Ge Ge Ge Ge Ge Ge Ge Ge Ge Ge Ge Ge Ge Ge Ge H H Ge Ge Ge Ge Ge Ge Ge Ge Ge Ge Ge Ge Ge Ge Ge Ge Ge Ge Ge Ge Ge Ge H H", "substrate_atoms": 72, "positions_from_the_learned_potential_A": [[-1.59, 6.96, 7.82], [-3.18, 3.36, 7.59], [-3.18, 4.51, 9.15], [-1.59, 5.61, 9.19], [-1.59, 6.75, 10.8], [-3.18, 7.88, 10.77], [-3.18, 4.5, 12.36], [-1.59, 5.62, 12.36], [-1.59, 6.74, 13.95], [-3.18, 7.87, 13.95], [-0.0, 4.5, 15.54], [-1.59, 5.62, 15.54], [-1.59, 6.74, 17.13], [-3.18, 3.37, 17.13], [-3.18, 4.5, 18.72], [-1.59, 5.62, 18.72], [-1.59, 6.75, 20.29], [-3.18, 7.86, 20.3], [-3.17, 4.51, 21.88], [-1.58, 5.63, 21.9], [-1.54, 6.77, 23.45], [-3.17, 7.82, 23.4], [-3.15, 4.62, 25.07], [-1.53, 5.74, 25.13], [1.59, 2.47, 7.82], [-3.18, 7.86, 7.59], [0.0, 0.02, 9.15], [-4.77, 5.61, 9.19], [1.59, 2.26, 10.8], [0.0, 3.38, 10.77], [0.0, 0.0, 12.36], [-4.77, 5.62, 12.36], [1.59, 2.25, 13.95], [0.0, 3.37, 13.95], [-3.18, 4.5, 15.54], [-4.77, 5.62, 15.54], [1.59, 2.25, 17.13], [-3.18, 7.87, 17.13], [0.0, 0.0, 18.72], [-4.77, 5.62, 18.72], [1.59, 2.25, 20.29], [-0.0, 3.36, 20.31], [3.17, 4.5, 21.86], [-4.78, 5.61, 21.88], [1.56, 2.26, 23.43], [-0.05, 3.36, 23.47], [-3.1, 8.84, 25.03], [-4.83, 5.67, 25.04], [-1.59, 2.47, 7.82], [0.0, 3.36, 7.59], [0.0, 4.51, 9.15], [1.59, 5.61, 9.19], [-1.59, 2.26, 10.8], [-3.18, 3.38, 10.77], [-0.0, 4.5, 12.36], [-1.59, 1.12, 12.36], [-1.59, 2.25, 13.95], [-3.18, 3.37, 13.95], [3.18, 4.5, 15.54], [1.59, 5.62, 15.54], [-1.59, 2.25, 17.13], [-0.0, 3.37, 17.13], [-0.0, 4.5, 18.72], [-1.59, 1.12, 18.72], [-1.59, 2.25, 20.31], [-3.18, 3.37, 20.32], [-0.01, 4.49, 21.88], [1.58, 5.62, 21.92], [-1.61, 2.22, 23.52], [-3.15, 3.42, 23.51], [-0.02, 4.4, 25.11], [1.61, 5.44, 25.05], [0.75, 1.19, 47.21], [-1.65, 7.91, 47.21], [-2.42, 6.82, 45.18], [1.52, 2.28, 45.18], [0.75, 1.2, 43.14], [-1.66, 7.91, 43.14], [-2.43, 6.82, 41.11], [1.52, 2.29, 41.11], [0.75, 1.2, 39.06], [-1.66, 7.91, 39.06], [-2.43, 6.82, 37.02], [1.52, 2.29, 37.02], [0.75, 1.2, 34.98], [-1.66, 7.91, 34.98], [-2.43, 6.82, 32.94], [1.52, 2.29, 32.94], [0.72, 1.2, 30.87], [-4.83, 3.42, 30.88], [-2.43, 6.75, 28.87], [1.56, 2.3, 28.83], [0.9, 2.35, 26.47], [-1.91, 7.15, 26.5], [1.31, 1.98, 48.41], [-2.21, 7.12, 48.41], [-2.43, 3.44, 47.21], [1.53, 5.66, 47.21], [0.75, 4.57, 45.18], [-1.66, 4.53, 45.18], [-2.43, 3.44, 43.14], [1.52, 5.66, 43.14], [0.75, 4.57, 41.11], [-1.66, 4.53, 41.11], [-2.43, 3.44, 39.06], [1.52, 5.66, 39.06], [0.75, 4.57, 37.02], [-1.66, 4.53, 37.02], [-2.43, 3.44, 34.98], [1.52, 5.66, 34.98], [0.75, 4.57, 32.94], [-1.66, 4.53, 32.94], [-2.42, 3.41, 30.96], [1.49, 5.62, 30.88], [0.81, 4.6, 28.75], [-1.66, 4.5, 28.94], [-2.84, 3.43, 27.12], [-1.4, 1.57, 26.86], [-1.87, 4.23, 48.41], [0.97, 4.87, 48.41]], "relaxed_positions_A": [[-1.59, 6.96, 7.82], [-3.18, 3.36, 7.59], [-3.18, 4.51, 9.15], [-1.59, 5.61, 9.19], [-1.59, 6.75, 10.8], [-3.18, 7.88, 10.77], [-3.18, 4.5, 12.36], [-1.59, 5.62, 12.36], [-1.59, 6.74, 13.95], [-3.18, 7.87, 13.95], [0.0, 4.5, 15.54], [-1.59, 5.62, 15.54], [-1.59, 6.74, 17.13], [-3.18, 3.37, 17.13], [-3.18, 4.5, 18.72], [-1.59, 5.62, 18.72], [-1.58, 6.75, 20.31], [-3.18, 7.87, 20.29], [-3.16, 4.52, 21.9], [-1.57, 5.64, 21.9], [-1.52, 6.78, 23.47], [-3.16, 7.81, 23.4], [-3.1, 4.64, 25.09], [-1.5, 5.77, 25.14], [1.59, 2.47, 7.82], [-3.18, 7.86, 7.59], [0.0, 0.02, 9.15], [-4.77, 5.61, 9.19], [1.59, 2.26, 10.8], [0.0, 3.38, 10.77], [0.0, 0.0, 12.36], [-4.77, 5.62, 12.36], [1.59, 2.25, 13.95], [0.0, 3.37, 13.95], [-3.18, 4.5, 15.54], [-4.77, 5.62, 15.54], [1.59, 2.25, 17.13], [-3.18, 7.87, 17.13], [0.0, 0.0, 18.72], [-4.77, 5.62, 18.72], [1.59, 2.25, 20.3], [-0.0, 3.37, 20.31], [3.18, 4.5, 21.87], [-4.77, 5.61, 21.88], [1.57, 2.26, 23.44], [-0.05, 3.35, 23.47], [-3.08, 8.8, 25.04], [-4.82, 5.66, 25.05], [-1.59, 2.47, 7.82], [0.0, 3.36, 7.59], [0.0, 4.51, 9.15], [1.59, 5.61, 9.19], [-1.59, 2.26, 10.8], [-3.18, 3.38, 10.77], [0.0, 4.5, 12.36], [-1.59, 1.12, 12.36], [-1.59, 2.25, 13.95], [-3.18, 3.37, 13.95], [3.18, 4.5, 15.54], [1.59, 5.62, 15.54], [-1.59, 2.25, 17.13], [0.0, 3.37, 17.13], [0.0, 4.5, 18.72], [-1.59, 1.12, 18.72], [-1.59, 2.24, 20.32], [-3.17, 3.38, 20.31], [-0.01, 4.49, 21.9], [1.58, 5.61, 21.92], [-1.6, 2.21, 23.54], [-3.14, 3.44, 23.51], [-0.01, 4.38, 25.14], [1.63, 5.4, 25.04], [0.71, 1.14, 47.18], [-1.69, 7.86, 47.17], [-2.47, 6.77, 45.15], [1.48, 2.23, 45.15], [0.71, 1.15, 43.11], [-1.7, 7.86, 43.11], [-2.47, 6.77, 41.07], [1.48, 2.24, 41.07], [0.71, 1.15, 39.03], [-1.7, 7.86, 39.03], [-2.47, 6.77, 36.99], [1.48, 2.24, 36.99], [0.71, 1.15, 34.95], [-1.7, 7.86, 34.94], [-2.47, 6.77, 32.9], [1.48, 2.24, 32.9], [0.66, 1.15, 30.85], [-4.85, 3.39, 30.85], [-2.48, 6.68, 28.89], [1.53, 2.28, 28.86], [0.87, 2.31, 26.5], [-1.91, 7.16, 26.56], [1.26, 1.93, 48.38], [-2.25, 7.07, 48.37], [-2.47, 3.39, 47.18], [1.49, 5.61, 47.17], [0.71, 4.52, 45.15], [-1.7, 4.48, 45.15], [-2.47, 3.39, 43.11], [1.48, 5.61, 43.11], [0.71, 4.52, 41.07], [-1.7, 4.48, 41.07], [-2.47, 3.39, 39.03], [1.48, 5.61, 39.03], [0.71, 4.52, 36.99], [-1.7, 4.48, 36.99], [-2.47, 3.39, 34.95], [1.48, 5.61, 34.94], [0.71, 4.52, 32.9], [-1.7, 4.48, 32.9], [-2.44, 3.36, 30.93], [1.44, 5.58, 30.86], [0.77, 4.57, 28.73], [-1.7, 4.45, 28.94], [-2.83, 3.41, 27.08], [-1.43, 1.53, 26.88], [-1.92, 4.18, 48.38], [0.93, 4.82, 48.37]], "largest_force_eV_per_A": 0.038}, "notes_on_the_results": {"warnings": ["Alone, the slab of Ge has states deep in its gap, as a face that isn't fully reconstructed does. Its bare levels, the dipole and the work may therefore be far from a real surface's, and so may the line-up where the crystals hardly bond.", "The joined cell has rearranged, moving an atom of Ge in Ge by 1.2 Å, and another search could end elsewhere."]}, "run_times": ["structure search with the learned potential PET-MAD and D3 (120 atoms): 149 s on 16 vCPUs (AMD EPYC).", "r²SCAN+rVV10 potentials and edges of a bulk crystal in our DFT code, 2 runs (2 atoms): 3 to 6 s each on 16 vCPUs (AMD EPYC).", "HSE06 band edges of a bulk crystal in our DFT code, 2 runs (2 atoms): 4 s each on 16 vCPUs (AMD EPYC).", "r²SCAN+rVV10 relaxation of a slab in our DFT code, 3 runs (48 to 120 atoms): 65 to 508 s each on 16 vCPUs (AMD EPYC, Intel Xeon).", "r²SCAN+rVV10 single point of a slab in our DFT code, 3 runs (48 to 120 atoms): 33 to 197 s each on 16 vCPUs (Intel Xeon)."]}